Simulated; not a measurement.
{"series": "Diffusion of Ge along grain boundaries of Au (fcc)", "what_changes": "the boundary", "about": "These values are gathered from the members' own records, and the series may have further members that aren't given here. A pair of members is compared in the methods that have both. The methods disagree on it if two put it in opposite orders, each by more than any stated margin, and it's otherwise too close to tell if one is within that margin. Signs are counted likewise. A percentage is null where the mean size is within the margin. Agreement between methods doesn't show that they're right.", "quantities": [{"quantity": "activation energy in the easiest direction, in eV", "methods_and_checks": ["r²SCAN forms and saddles in the DFT code, from a learned potential's search, with the other methods as single points on those structures, scaled to their own lattices. They're at 0 K, with one defect in a small periodic cell. Each activation energy counts from the lowest state in its own cell, so a boundary that binds the mover can have a higher one than the crystal and still carry more. H, B, C, N and O were made to travel only as interstitials. This sort missed its lab check, of activation energies in metals. Differences between guests in one metal were off by 0.41 eV, or 148% of their measured size. Differences between metals' self-diffusion were off by 0.50 eV, or 54% of their measured size. Most guests' measurements are of the triple product, which includes segregation, and were compared with the route's top over the guest in the perfect crystal. The median of three of our higher-energy boundaries stood for a polycrystal. Each was taken in its easiest direction, though a real polycrystal needs the harder ones too."], "members": [{"member": "Σ9 (221)[1-10] symmetric tilt boundary", "note": "For Ge in place of Au, with one Au vacancy, at the boundary: in this narrow cell it can travel through its periodic image, by a closed row of displaced atoms or by leaving a part of itself behind, which is no lone defect's route. Such forms, and the hops whose proposed paths do so, were set aside. ", "r²SCAN": 0.51, "PBEsol": 0.7, "RPBE": 0.53}, {"member": "Σ7 (321)[-111] symmetric tilt boundary", "r²SCAN": 0.7, "PBEsol": 0.94, "RPBE": 0.58}, {"member": "Σ5 (310)[001] symmetric tilt boundary", "note": "This cell has three times the area of our usual one for this boundary, in which a defect can join its own image, so other movers' values in that one aren't strictly comparable.", "r²SCAN": 0.59, "PBEsol": 0.76, "RPBE": 0.53}], "agreement": {"margin": 0.05, "all methods": {"on_each_member's_sign": {"agree": 3, "disagree": 0}, "on_each_pair's_order": {"agree": 0, "disagree": 0, "too_close_to_tell": 3}}, "PBEsol against r²SCAN": {"on_each_member's_sign": {"agree": 3, "disagree": 0}, "on_each_pair's_order": {"agree": 3, "disagree": 0}, "mean_difference": 0.2, "mean_absolute_difference_as_percent_of_the_mean_size": 33.3, "mean_absolute_difference_in_changes_between_members_as_percent_of_their_mean_size": 36.8}, "RPBE against r²SCAN": {"on_each_member's_sign": {"agree": 3, "disagree": 0}, "on_each_pair's_order": {"agree": 0, "disagree": 0, "too_close_to_tell": 3}, "mean_difference": -0.0533, "mean_absolute_difference_as_percent_of_the_mean_size": 11.1, "mean_absolute_difference_in_changes_between_members_as_percent_of_their_mean_size": 73.7}}}, {"quantity": "segregation energy of the lowest state, in eV (negative where it's bound)", "methods_and_checks": ["r²SCAN forms and saddles in the DFT code, from a learned potential's search, with the other methods as single points on those structures, scaled to their own lattices. They're at 0 K, with one defect in a small periodic cell. Each activation energy counts from the lowest state in its own cell, so a boundary that binds the mover can have a higher one than the crystal and still carry more. H, B, C, N and O were made to travel only as interstitials. This sort missed its lab check, of activation energies in metals. Differences between guests in one metal were off by 0.41 eV, or 148% of their measured size. Differences between metals' self-diffusion were off by 0.50 eV, or 54% of their measured size. Most guests' measurements are of the triple product, which includes segregation, and were compared with the route's top over the guest in the perfect crystal. The median of three of our higher-energy boundaries stood for a polycrystal. Each was taken in its easiest direction, though a real polycrystal needs the harder ones too."], "members": [{"member": "Σ9 (221)[1-10] symmetric tilt boundary", "note": "For Ge in place of Au, with one Au vacancy, at the boundary: in this narrow cell it can travel through its periodic image, by a closed row of displaced atoms or by leaving a part of itself behind, which is no lone defect's route. Such forms, and the hops whose proposed paths do so, were set aside. ", "r²SCAN": -0.35, "PBEsol": -0.39, "RPBE": -0.24}, {"member": "Σ7 (321)[-111] symmetric tilt boundary", "r²SCAN": -0.59, "PBEsol": -0.62, "RPBE": -0.43}, {"member": "Σ5 (310)[001] symmetric tilt boundary", "note": "This cell has three times the area of our usual one for this boundary, in which a defect can join its own image, so other movers' values in that one aren't strictly comparable.", "r²SCAN": -0.55, "PBEsol": -0.55, "RPBE": -0.39}], "agreement": {"margin": 0.05, "all methods": {"on_each_member's_sign": {"agree": 3, "disagree": 0}, "on_each_pair's_order": {"agree": 2, "disagree": 0, "too_close_to_tell": 1}}, "PBEsol against r²SCAN": {"on_each_member's_sign": {"agree": 3, "disagree": 0}, "on_each_pair's_order": {"agree": 2, "disagree": 0, "too_close_to_tell": 1}, "mean_difference": -0.0233, "mean_absolute_difference_as_percent_of_the_mean_size": 4.7, "mean_absolute_difference_in_changes_between_members_as_percent_of_their_mean_size": 16.7}, "RPBE against r²SCAN": {"on_each_member's_sign": {"agree": 3, "disagree": 0}, "on_each_pair's_order": {"agree": 2, "disagree": 0, "too_close_to_tell": 1}, "mean_difference": 0.143, "mean_absolute_difference_as_percent_of_the_mean_size": 28.9, "mean_absolute_difference_in_changes_between_members_as_percent_of_their_mean_size": 20.8}}}, {"quantity": "activation energy in the easiest direction less the perfect crystal's, in eV", "methods_and_checks": ["r²SCAN forms and saddles in the DFT code, from a learned potential's search, with the other methods as single points on those structures, scaled to their own lattices. They're at 0 K, with one defect in a small periodic cell. Each activation energy counts from the lowest state in its own cell, so a boundary that binds the mover can have a higher one than the crystal and still carry more. H, B, C, N and O were made to travel only as interstitials. This sort missed its lab check, of activation energies in metals. Differences between guests in one metal were off by 0.41 eV, or 148% of their measured size. Differences between metals' self-diffusion were off by 0.50 eV, or 54% of their measured size. Most guests' measurements are of the triple product, which includes segregation, and were compared with the route's top over the guest in the perfect crystal. The median of three of our higher-energy boundaries stood for a polycrystal. Each was taken in its easiest direction, though a real polycrystal needs the harder ones too."], "members": [{"member": "Σ9 (221)[1-10] symmetric tilt boundary", "note": "For Ge in place of Au, with one Au vacancy, at the boundary: in this narrow cell it can travel through its periodic image, by a closed row of displaced atoms or by leaving a part of itself behind, which is no lone defect's route. Such forms, and the hops whose proposed paths do so, were set aside. ", "r²SCAN": -0.15, "PBEsol": -0.32, "RPBE": -0.06}, {"member": "Σ7 (321)[-111] symmetric tilt boundary", "r²SCAN": 0.04, "PBEsol": -0.08, "RPBE": 0.0}, {"member": "Σ5 (310)[001] symmetric tilt boundary", "note": "This cell has three times the area of our usual one for this boundary, in which a defect can join its own image, so other movers' values in that one aren't strictly comparable.", "r²SCAN": -0.07, "PBEsol": -0.26, "RPBE": -0.06}], "agreement": {"margin": 0.05, "all methods": {"on_each_member's_sign": {"agree": 2, "disagree": 0, "too_close_to_tell": 1}, "on_each_pair's_order": {"agree": 2, "disagree": 0, "too_close_to_tell": 1}}, "PBEsol against r²SCAN": {"on_each_member's_sign": {"agree": 2, "disagree": 0, "too_close_to_tell": 1}, "on_each_pair's_order": {"agree": 3, "disagree": 0}, "mean_difference": -0.16, "mean_absolute_difference_as_percent_of_the_mean_size": 184.6, "mean_absolute_difference_in_changes_between_members_as_percent_of_their_mean_size": 36.8}, "RPBE against r²SCAN": {"on_each_member's_sign": {"agree": 2, "disagree": 0, "too_close_to_tell": 1}, "on_each_pair's_order": {"agree": 2, "disagree": 0, "too_close_to_tell": 1}, "mean_difference": 0.02, "mean_absolute_difference_as_percent_of_the_mean_size": 53.8, "mean_absolute_difference_in_changes_between_members_as_percent_of_their_mean_size": 68.4}}}, {"quantity": "activation energy of that mover's dilute flux in the easiest direction less the perfect crystal's, in eV (with the segregation energy counted)", "methods_and_checks": ["r²SCAN forms and saddles in the DFT code, from a learned potential's search, with the other methods as single points on those structures, scaled to their own lattices. They're at 0 K, with one defect in a small periodic cell. Each activation energy counts from the lowest state in its own cell, so a boundary that binds the mover can have a higher one than the crystal and still carry more. H, B, C, N and O were made to travel only as interstitials. This sort missed its lab check, of activation energies in metals. Differences between guests in one metal were off by 0.41 eV, or 148% of their measured size. Differences between metals' self-diffusion were off by 0.50 eV, or 54% of their measured size. Most guests' measurements are of the triple product, which includes segregation, and were compared with the route's top over the guest in the perfect crystal. The median of three of our higher-energy boundaries stood for a polycrystal. Each was taken in its easiest direction, though a real polycrystal needs the harder ones too."], "members": [{"member": "Σ9 (221)[1-10] symmetric tilt boundary", "note": "For Ge in place of Au, with one Au vacancy, at the boundary: in this narrow cell it can travel through its periodic image, by a closed row of displaced atoms or by leaving a part of itself behind, which is no lone defect's route. Such forms, and the hops whose proposed paths do so, were set aside. ", "r²SCAN": -0.5, "PBEsol": -0.71, "RPBE": -0.3}, {"member": "Σ7 (321)[-111] symmetric tilt boundary", "r²SCAN": -0.55, "PBEsol": -0.7, "RPBE": -0.43}, {"member": "Σ5 (310)[001] symmetric tilt boundary", "note": "This cell has three times the area of our usual one for this boundary, in which a defect can join its own image, so other movers' values in that one aren't strictly comparable.", "r²SCAN": -0.62, "PBEsol": -0.81, "RPBE": -0.45}], "agreement": {"margin": 0.05, "all methods": {"on_each_member's_sign": {"agree": 3, "disagree": 0}, "on_each_pair's_order": {"agree": 1, "disagree": 0, "too_close_to_tell": 2}}, "PBEsol against r²SCAN": {"on_each_member's_sign": {"agree": 3, "disagree": 0}, "on_each_pair's_order": {"agree": 2, "disagree": 0, "too_close_to_tell": 1}, "mean_difference": -0.183, "mean_absolute_difference_as_percent_of_the_mean_size": 32.9, "mean_absolute_difference_in_changes_between_members_as_percent_of_their_mean_size": 50.0}, "RPBE against r²SCAN": {"on_each_member's_sign": {"agree": 3, "disagree": 0}, "on_each_pair's_order": {"agree": 1, "disagree": 0, "too_close_to_tell": 2}, "mean_difference": 0.163, "mean_absolute_difference_as_percent_of_the_mean_size": 29.3, "mean_absolute_difference_in_changes_between_members_as_percent_of_their_mean_size": 66.7}}}]}